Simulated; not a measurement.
{"material": "Fddd TiGe₂(111) on I4/mmm Ba₂ZrS₄(001)", "family": "metals on semiconductors and insulators", "design": {"substrate": "Ba2ZrS4", "film": "TiGe2", "fit": 1}, "method": "One abrupt interface between two stoichiometric slabs in vacuum, at 0 K, with the film strained to the substrate. Indices are on the axes of each space group's standard setting. Each crystal was relaxed beforehand in r²SCAN+rVV10 in VASP. The learned potential PET-MAD ranked its faces and endings, and with D3 chose the arrangement, and but for magnetic metals and some other magnets set the film's thinning and inner displacements and each slab's far face, which DFT holds as they are. r²SCAN+rVV10 in our DFT code (PAW, 480 eV, dipole correction) relaxed up to 6 Å on each side of the interface, and the same atoms of each slab alone, for up to three pairs of endings. The values are those of the pair with the highest work of separation less the cost of its two cuts, which is the potential's less what the bare slabs gain in DFT. Band edges are those of the unstrained bulk crystals in HSE06, plus any spin–orbit shift from r²SCAN in VASP, lined up by the atoms' potentials in each slab's middle, and followed to the interface along any field there.", "check_against_measurements": {"summary": "The barriers were compared with published measurements on 249 pairs, whatever face was measured and with a pair's two barriers related by its measured gap, and were 0.45 eV off for electrons and 0.53 for holes (root mean square), with the largest misses on wide gaps. Their differences between two substrates under one metal beat predicting none, though for electrons only narrowly without the gaps of over 5 eV, but those between two metals on one substrate didn't: they were 0.44 eV off against 0.38, though 70% of those measured at 0.2 eV or more had the right sign. The works were compared with those of 62 pairs, mostly from liquid drops on ceramics or glass and then raised by 28% (the median by which the solid metals' calculated surface energies exceed their liquids' measured surface tensions), and were 0.76 J/m² too high on average, most of all on nitrides, SiC and diamond, and their differences were worse than predicting none (1.04 against 0.54 J/m²). The dipole is unchecked. Where two metals' barriers were calculated to differ by 0.65 eV or more, the measured difference was typically a third of that, so a ranking of metals is the calculation's, and may not hold in real contacts. The 25 electron barriers that were calculated at 0.6 eV or less, with 1.5 eV or more for holes, were 0.5 eV too low on average. About a fifth of the library was added after this comparison: most of its magnets, ordered alloys and semimetals, every crystal of over 24 atoms, and those with Pr, Nd or a noble gas. Eleven electron barriers with those metals, seven of them Cr's, were then 0.77 eV off, or 0.43 without Cr on BN, which was 2.2 eV too low. Three more were stopped unfinished.", "properties": {"electron barrier": {"bar": "missed, with an error in a change of substrate of 0.63 eV, against a bar of 0.40 and 1.31 for predicting no change", "least_change_taken_as_resolved": "0.65 eV"}, "hole barrier": {"bar": "missed, with an error in a change of substrate of 0.80 eV, against a bar of 0.40 and 1.71 for predicting no change", "least_change_taken_as_resolved": "0.8 eV"}}, "failed": {"a barrier's change between two metals on one substrate": "an error of 0.44 eV, against a bar of 0.40 and 0.38 for predicting no change", "work of separation": "an error in a change of 1.04 J/m², against a bar of 0.45 and 0.54 for predicting no change"}}, "known_limit": "Against measurements of liquid metals on crystals with a gap, this method's works of separation did worse than predicting no change. They are those of ideal, clean faces, and can be many times the measured ones, above all on diamond, SiC and nitrides. Our DFT code often warns that a k-mesh, which is shifted off Γ, lacks the crystal's symmetry. For 107 bulk crystals with that warning, the HSE06 gaps were within 0.1 eV of VASP's. Its effect on the slabs is untested.", "warnings": ["Nothing tests how far the two crystals would react in time, or whether this interface could be grown. Other faces, endings or oxygen contents can give very different values."], "caution": "Some of these results are doubtful; see the notes after them.", "substrate": {"formula": "Ba2ZrS4", "space_group": "I4/mmm", "lattice_lengths_A": [4.958, 4.958, 15.764], "face": "(001)", "cells_in_the_ending": 1, "outer_planes_before_relaxing": "S, Ba at 0.3 Å, ZrS₂ at 2.6 Å", "on_the_relaxed_bare_face": "each element's outermost atom lies at a depth of 0.0 Å for S, 0.4 Å for Ba and 2.5 Å for Zr", "hse06_gap_eV": 1.36, "r2scan_rvv10_gap_without_spin_orbit_coupling_eV": 0.9, "spin_orbit_coupling_included": true, "bare_ionisation_energy_eV": 4.93, "bare_electron_affinity_eV": 3.57}, "film": {"formula": "TiGe2", "space_group": "Fddd", "lattice_lengths_A": [5.016, 8.589, 8.74], "face": "(111)", "cells_in_the_ending": 1, "outer_planes_before_relaxing": "Ge, Ge at 1.0 Å, Ti at 1.3 Å, Ti at 2.3 Å", "on_the_relaxed_bare_face": "each element's outermost atom lies at a depth of 0.0 Å for Ge and 1.1 Å for Ti", "note": "The lattice lengths are the unstrained crystal's, and the bare levels the strained film's.", "bare_work_function_eV": 4.46}, "fit": "4 cells of TiGe₂(111) on 4 of Ba₂ZrS₄(001), with [1-10] along [010], in 98.3 Å² and 156 atoms; the film is strained by +1.7% and −0.3% in the plane and −0.3% along its normal", "values": {"electron_barrier_eV": -0.62, "hole_barrier_eV": 1.98, "work_of_separation_J_per_m2": 0.63, "shortest_distance_across_A": 2.33, "interface_dipole_eV": 1.51}, "standard_errors": {"electron_barrier_eV": 0.62, "hole_barrier_eV": 0.62, "interface_dipole_eV": 0.62}, "definitions": {"electron_barrier_eV": "The substrate's conduction edge less the Fermi level.", "hole_barrier_eV": "The Fermi level less the substrate's valence edge.", "work_of_separation_J_per_m2": "The energy to part the interface into two relaxed slabs, with the film still strained.", "shortest_distance_across_A": "The shortest distance between an atom of the substrate and one of the film.", "interface_dipole_eV": "How far joining raises the film's levels against the substrate's, from where a common vacuum level puts them.", "standard_errors": "Rough allowances for tied endings, a field in a slab, charge in r²SCAN's bands or a semimetal's gap on the k-mesh. They aren't statistical, and leave out the method's own error."}, "search": ["the learned potential PET-MAD, with D3's dispersion, relaxed 32 placings, and has a work of separation of 0.68 J/m² for this one", "Ba₂ZrS₄ ends, before relaxing and in one cell of its face, in S, Ba at 0.3 Å, ZrS₂ at 2.6 Å", "TiGe₂ ends, before relaxing and in one cell of its face, in Ge, Ge at 1.0 Å, Ti at 1.3 Å, Ti at 2.3 Å"], "other_endings": [], "bonding": "shortest distance across 2.33 Å (Ge–S, the film's atom first); contacts within 1.17 times their covalent radii and 0.7 Å of both atoms' shortest: Ge–S 3.1 per nm² at 2.33–2.45 Å, Ti–S 2.0 per nm² at 2.78–3.05 Å, Ge–Ba 6.1 per nm² at 3.36–3.88 Å, Ti–Ba 1.0 per nm² at 4.17 Å", "structure": {"cell_A": [[4.958, 0.0, 0.0], [0.0, 19.834, 0.0], [0.0, 0.0, 48.0]], "symbols": "S Ba Zr S S Ba S S Ba Zr S S Ba S S Ba Zr S S Ba S S Ba Zr S S Ba S S Ba Zr S S Ba S S Ba Zr S S Ba S S Ba Zr S S Ba S S Ba Zr S S Ba S S Ba Zr S S Ba S S Ba Zr S S Ba S S Ba Zr S S Ba S S Ba Zr S S Ba S Ge Ge Ti Ti Ge Ge Ge Ge Ti Ti Ge Ge Ge Ge Ti Ti Ge Ge Ge Ge Ti Ti Ge Ge Ge Ge Ti Ti Ge Ge Ge Ge Ti Ti Ge Ge Ge Ge Ti Ti Ge Ge Ge Ge Ti Ti Ge Ge Ge Ge Ti Ti Ge Ge Ge Ge Ti Ti Ge Ge Ge Ge Ti Ti Ge Ge Ge Ge Ti Ti Ge Ge", "substrate_atoms": 84, "positions_from_the_learned_potential_A": [[4.95, 4.95, 7.11], [2.49, 2.48, 7.54], [0.0, 4.96, 9.65], [2.48, 4.96, 9.68], [0.01, 2.48, 9.68], [2.48, 2.48, 11.92], [0.0, 0.0, 12.26], [2.48, 2.48, 14.98], [0.0, 0.0, 15.33], [2.48, 2.48, 17.56], [4.96, 2.48, 17.56], [2.48, 4.96, 17.56], [4.96, 4.96, 19.8], [2.48, 2.48, 20.14], [4.96, 4.96, 22.87], [2.48, 2.48, 23.21], [0.02, 19.81, 25.45], [2.5, 19.81, 25.46], [0.03, 2.48, 25.59], [2.59, 2.2, 27.8], [0.05, 19.77, 28.08], [4.95, 9.91, 7.11], [2.49, 7.44, 7.54], [0.0, 9.91, 9.65], [2.48, 9.91, 9.68], [0.01, 7.44, 9.68], [2.48, 7.44, 11.92], [0.0, 4.96, 12.26], [2.48, 7.44, 14.98], [0.0, 4.96, 15.33], [2.48, 7.44, 17.56], [4.96, 7.44, 17.56], [2.48, 9.92, 17.56], [4.96, 9.92, 19.8], [2.48, 7.44, 20.14], [4.96, 9.92, 22.87], [2.48, 7.44, 23.21], [4.95, 4.94, 25.39], [2.47, 4.92, 25.59], [4.93, 7.43, 25.49], [2.4, 7.48, 27.68], [4.85, 5.24, 28.12], [4.95, 14.87, 7.11], [2.49, 12.39, 7.54], [0.0, 14.87, 9.65], [2.48, 14.87, 9.68], [0.01, 12.39, 9.68], [2.48, 12.4, 11.92], [0.0, 9.92, 12.26], [2.48, 12.4, 14.98], [0.0, 9.92, 15.33], [2.48, 12.4, 17.56], [4.96, 12.4, 17.56], [2.48, 14.88, 17.56], [4.96, 14.88, 19.8], [2.48, 12.4, 20.14], [4.96, 14.88, 22.87], [2.48, 12.4, 23.21], [4.92, 9.9, 25.33], [2.45, 9.87, 25.43], [4.94, 12.4, 25.36], [2.41, 12.36, 27.53], [4.87, 10.24, 27.88], [4.95, 19.83, 7.11], [2.49, 17.35, 7.54], [0.0, 19.83, 9.65], [2.48, 19.83, 9.68], [0.01, 17.35, 9.68], [2.48, 17.35, 11.92], [0.0, 14.88, 12.26], [2.48, 17.35, 14.98], [0.0, 14.88, 15.33], [2.48, 17.35, 17.56], [4.96, 17.35, 17.56], [2.48, 19.83, 17.56], [4.96, 19.83, 19.8], [2.48, 17.35, 20.14], [4.96, 19.83, 22.87], [2.48, 17.35, 23.21], [0.01, 14.86, 25.35], [2.5, 14.86, 25.49], [0.03, 17.33, 25.47], [2.52, 17.3, 27.62], [0.14, 14.88, 28.04], [3.76, 2.84, 40.89], [0.25, 5.05, 40.24], [1.33, 2.64, 39.84], [3.86, 0.63, 38.93], [3.85, 3.3, 38.45], [1.34, 1.27, 37.64], [1.35, 3.92, 37.32], [3.81, 1.91, 36.3], [3.81, 4.57, 36.02], [1.3, 2.6, 35.02], [1.28, 5.24, 34.73], [3.77, 3.24, 33.74], [0.05, 0.95, 33.33], [1.35, 3.9, 32.52], [2.52, 1.58, 32.1], [3.74, 4.68, 31.09], [0.03, 2.37, 30.8], [1.26, 4.6, 29.97], [0.04, 17.72, 40.89], [1.49, 0.09, 40.24], [2.57, 17.52, 39.84], [0.14, 15.51, 38.93], [0.13, 18.17, 38.45], [2.58, 16.15, 37.64], [2.59, 18.8, 37.32], [0.09, 16.79, 36.3], [0.09, 19.45, 36.02], [2.53, 17.48, 35.02], [2.53, 0.31, 34.73], [0.02, 18.12, 33.73], [1.25, 15.81, 33.39], [2.47, 18.72, 32.62], [3.7, 16.44, 32.11], [0.14, 19.59, 30.93], [1.13, 17.11, 30.86], [2.65, 19.37, 30.26], [1.28, 12.76, 40.89], [2.73, 14.96, 40.24], [3.81, 12.56, 39.84], [1.38, 10.55, 38.93], [1.37, 13.21, 38.45], [3.82, 11.19, 37.64], [3.83, 13.84, 37.32], [1.33, 11.83, 36.3], [1.33, 14.49, 36.02], [3.78, 12.52, 35.05], [3.75, 15.16, 34.73], [1.26, 13.16, 33.74], [2.51, 10.86, 33.47], [3.74, 13.76, 32.58], [4.95, 11.45, 32.15], [1.31, 14.53, 31.1], [2.42, 12.12, 30.92], [3.84, 14.46, 30.08], [2.52, 7.8, 40.89], [3.97, 10.01, 40.24], [0.09, 7.6, 39.84], [2.62, 5.59, 38.93], [2.61, 8.25, 38.45], [0.11, 6.23, 37.64], [0.11, 8.88, 37.32], [2.57, 6.87, 36.3], [2.57, 9.53, 36.02], [0.07, 7.54, 35.06], [0.04, 10.19, 34.77], [2.53, 8.19, 33.76], [3.78, 5.89, 33.41], [0.07, 8.82, 32.63], [1.28, 6.54, 32.09], [2.57, 9.55, 31.28], [3.75, 7.26, 30.9], [0.18, 9.43, 30.07]], "relaxed_positions_A": [[4.95, 4.95, 7.11], [2.49, 2.48, 7.54], [0.0, 4.96, 9.65], [2.48, 4.96, 9.68], [0.01, 2.48, 9.68], [2.48, 2.48, 11.92], [0.0, 0.0, 12.26], [2.48, 2.48, 14.98], [0.0, 0.0, 15.33], [2.48, 2.48, 17.56], [4.96, 2.48, 17.56], [2.48, 4.96, 17.56], [4.96, 4.96, 19.8], [2.48, 2.48, 20.14], [4.96, 4.96, 22.87], [2.48, 2.48, 23.21], [0.03, 19.81, 25.46], [2.51, 19.8, 25.45], [0.03, 2.47, 25.57], [2.58, 2.24, 27.77], [0.07, 19.79, 28.1], [4.95, 9.91, 7.11], [2.49, 7.44, 7.54], [0.0, 9.91, 9.65], [2.48, 9.91, 9.68], [0.01, 7.44, 9.68], [2.48, 7.44, 11.92], [0.0, 4.96, 12.26], [2.48, 7.44, 14.98], [0.0, 4.96, 15.33], [2.48, 7.44, 17.56], [4.96, 7.44, 17.56], [2.48, 9.92, 17.56], [4.96, 9.92, 19.8], [2.48, 7.44, 20.14], [4.96, 9.92, 22.87], [2.48, 7.44, 23.21], [4.94, 4.93, 25.39], [2.46, 4.92, 25.61], [4.93, 7.42, 25.5], [2.41, 7.49, 27.68], [4.76, 5.18, 28.17], [4.95, 14.87, 7.11], [2.49, 12.39, 7.54], [0.0, 14.87, 9.65], [2.48, 14.87, 9.68], [0.01, 12.39, 9.68], [2.48, 12.4, 11.92], [0.0, 9.92, 12.26], [2.48, 12.4, 14.98], [0.0, 9.92, 15.33], [2.48, 12.4, 17.56], [4.96, 12.4, 17.56], [2.48, 14.88, 17.56], [4.96, 14.88, 19.8], [2.48, 12.4, 20.14], [4.96, 14.88, 22.87], [2.48, 12.4, 23.21], [4.93, 9.89, 25.33], [2.45, 9.87, 25.4], [4.93, 12.39, 25.37], [2.39, 12.35, 27.52], [4.84, 10.23, 27.89], [4.95, 19.83, 7.11], [2.49, 17.35, 7.54], [0.0, 19.83, 9.65], [2.48, 19.83, 9.68], [0.01, 17.35, 9.68], [2.48, 17.35, 11.92], [0.0, 14.88, 12.26], [2.48, 17.35, 14.98], [0.0, 14.88, 15.33], [2.48, 17.35, 17.56], [4.96, 17.35, 17.56], [2.48, 19.83, 17.56], [4.96, 19.83, 19.8], [2.48, 17.35, 20.14], [4.96, 19.83, 22.87], [2.48, 17.35, 23.21], [-0.0, 14.86, 25.36], [2.49, 14.85, 25.49], [0.02, 17.33, 25.46], [2.53, 17.29, 27.63], [0.19, 14.9, 28.06], [3.75, 2.84, 40.9], [0.24, 5.05, 40.25], [1.32, 2.64, 39.85], [3.84, 0.63, 38.94], [3.83, 3.29, 38.46], [1.33, 1.27, 37.65], [1.34, 3.92, 37.33], [3.79, 1.91, 36.31], [3.79, 4.57, 36.03], [1.29, 2.59, 35.01], [1.28, 5.23, 34.72], [3.78, 3.24, 33.75], [0.03, 0.94, 33.3], [1.36, 3.89, 32.51], [2.49, 1.57, 32.13], [3.74, 4.71, 31.01], [0.07, 2.4, 30.78], [1.27, 4.64, 29.97], [0.03, 17.71, 40.9], [1.48, 0.09, 40.25], [2.56, 17.52, 39.85], [0.12, 15.51, 38.94], [0.11, 18.17, 38.46], [2.57, 16.15, 37.65], [2.58, 18.8, 37.33], [0.07, 16.79, 36.31], [0.07, 19.44, 36.03], [2.52, 17.47, 35.03], [2.52, 0.29, 34.73], [0.03, 18.12, 33.74], [1.25, 15.8, 33.39], [2.47, 18.7, 32.59], [3.68, 16.41, 32.11], [0.11, 19.61, 30.87], [1.14, 17.14, 30.86], [2.63, 19.39, 30.25], [1.27, 12.76, 40.9], [2.72, 14.96, 40.25], [3.8, 12.56, 39.85], [1.36, 10.55, 38.94], [1.35, 13.21, 38.46], [3.81, 11.19, 37.65], [3.82, 13.84, 37.33], [1.31, 11.83, 36.31], [1.31, 14.49, 36.03], [3.78, 12.52, 35.05], [3.74, 15.15, 34.75], [1.27, 13.16, 33.75], [2.52, 10.89, 33.45], [3.73, 13.75, 32.58], [4.95, 11.46, 32.13], [1.33, 14.55, 31.1], [2.47, 12.13, 30.88], [3.88, 14.41, 30.1], [2.51, 7.8, 40.9], [3.96, 10.0, 40.25], [0.08, 7.6, 39.85], [2.6, 5.59, 38.94], [2.59, 8.25, 38.46], [0.09, 6.23, 37.65], [0.1, 8.88, 37.33], [2.55, 6.87, 36.31], [2.55, 9.53, 36.03], [0.06, 7.53, 35.05], [0.04, 10.18, 34.77], [2.54, 8.19, 33.77], [3.78, 5.9, 33.36], [0.07, 8.82, 32.61], [1.28, 6.55, 32.09], [2.56, 9.56, 31.29], [3.79, 7.3, 30.85], [0.22, 9.42, 30.05]], "largest_force_eV_per_A": 0.054}, "notes_on_the_results": {"warnings": ["The Fermi level has reached r²SCAN's own conduction band, whose carriers hold it back, so the barriers are less sure. The edges are read just behind the relaxed atoms.", "A negative barrier's size isn't reliable, since the edges were corrected after the charge had settled, and the k-mesh misses the band's extremum. It means that there is little or no barrier, and that the other is about the gap."]}, "run_times": ["structure search with the learned potential PET-MAD and D3 (156 atoms): 203 s on 16 vCPUs (AMD EPYC).", "r²SCAN+rVV10 potentials and edges of a bulk crystal in our DFT code (7 atoms): 7 s on 16 vCPUs (AMD EPYC).", "HSE06 band edges of a bulk crystal in our DFT code (7 atoms): 10 s on 16 vCPUs (AMD EPYC).", "r²SCAN+rVV10 relaxation of a slab in our DFT code, 3 runs (72 to 156 atoms): 71 to 969 s each on 16 vCPUs (Intel Xeon).", "r²SCAN+rVV10 single point of a slab in our DFT code (156 atoms): 192 s on 60 vCPUs (AMD EPYC).", "r²SCAN+rVV10 single point of a slab in our DFT code, 2 runs (72 to 84 atoms): 109 to 169 s each on 16 vCPUs (Intel Xeon)."]}